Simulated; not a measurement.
{"material": "P-3m1 CaMg₂As₂(0001) on F-43m GaSb(111)A", "family": "junctions of semiconductors and insulators", "design": {"substrate": "GaSb", "film": "CaMg2As2", "fit": 1}, "method": "One abrupt interface between two stoichiometric slabs in vacuum, at 0 K, with the film strained to the substrate. Indices are on the axes of each space group's standard setting. Each crystal was relaxed beforehand in r²SCAN+rVV10 in VASP. The learned potential PET-MAD ranked its faces and endings, and with D3 chose the arrangement, and but for magnetic metals and some other magnets set the film's thinning and inner displacements and each slab's far face, which DFT holds as they are. r²SCAN+rVV10 in our DFT code (PAW, 480 eV, dipole correction) relaxed up to 6 Å on each side of the interface, and the same atoms of each slab alone, for up to three pairs of endings. The values are those of the pair with the highest work of separation less the cost of its two cuts, which is the potential's less what the bare slabs gain in DFT. Band edges are those of the unstrained bulk crystals in HSE06, plus any spin–orbit shift from r²SCAN in VASP, lined up by the atoms' potentials in each slab's middle, and followed to the interface along any field there.", "check_against_measurements": {"summary": "The valence offsets were compared with published measurements on 103 pairs, whatever face was measured, and the conduction offsets on 40, many of them derived from measured gaps. They were 0.91 and 0.93 eV off (root mean square). Half of the valence offsets were within 0.38 eV, but 19 missed by over 1 eV, and the worst by 3.9 eV. Sorted afterwards, those with a face that is said to be made neutral by a partly filled plane, or with a warning of a field, did no better than predicting no change, and those with a gap of over 6 eV were about 1.2 eV off. The work and the dipole are unchecked. About a fifth of the library was added after this comparison: most of its magnets, ordered alloys and semimetals, every crystal of over 24 atoms, and those with Pr, Nd or a noble gas.", "properties": {"valence offset": {"bar": "missed, with a mean error in a change of 0.92 eV, against a bar of 0.35 and 1.76 for predicting no change", "least_change_taken_as_resolved": "0.95 eV"}, "conduction offset": {"bar": "missed, with a mean error in a change of 0.70 eV, against a bar of 0.35 and 1.42 for predicting no change", "least_change_taken_as_resolved": "0.95 eV"}}}, "known_limit": "Our DFT code often warns that a k-mesh, which is shifted off Γ, lacks the crystal's symmetry. For 107 bulk crystals with that warning, the HSE06 gaps were within 0.1 eV of VASP's. Its effect on the slabs is untested.", "warnings": ["Nothing tests how far the two crystals would react in time, or whether this interface could be grown. Other faces, endings or oxygen contents can give very different values."], "caution": "Some of these results are doubtful; see the notes after them.", "substrate": {"formula": "GaSb", "space_group": "F-43m", "lattice_lengths_A": [6.11, 6.11, 6.11], "face": "(111)A", "cells_in_the_ending": 4, "outer_planes_before_relaxing": "Ga₃, Sb₄ at 0.9 Å", "on_the_relaxed_bare_face": "each element's outermost atom lies at a depth of 0.0 Å for Ga and 0.0 Å for Sb", "hse06_gap_eV": 0.61, "r2scan_rvv10_gap_without_spin_orbit_coupling_eV": 0.49, "spin_orbit_coupling_included": true, "bare_ionisation_energy_eV": 4.17, "bare_electron_affinity_eV": 3.56}, "film": {"formula": "CaMg2As2", "space_group": "P-3m1", "lattice_lengths_A": [4.335, 4.335, 7.099], "face": "(0001)", "cells_in_the_ending": 1, "outer_planes_before_relaxing": "Mg, As at 0.8 Å, Ca at 2.6 Å", "on_the_relaxed_bare_face": "each element's outermost atom lies at a depth of 0.0 Å for Mg, 0.6 Å for As and 2.5 Å for Ca", "note": "The lattice lengths are the unstrained crystal's, and the bare levels the strained film's.", "hse06_gap_eV": 1.84, "r2scan_rvv10_gap_without_spin_orbit_coupling_eV": 1.64, "spin_orbit_coupling_included": true, "bare_ionisation_energy_eV": 3.9, "bare_electron_affinity_eV": 2.06}, "fit": "4 cells of CaMg₂As₂(0001) on 4 of GaSb(111)A, with [2-1-10] along [10-1], in 64.7 Å² and 116 atoms; the film is strained by −0.4% and −0.4% in the plane and +0.2% along its normal", "values": {"valence_offset_eV": -0.75, "conduction_offset_eV": 0.48, "work_of_separation_J_per_m2": 1.01, "shortest_distance_across_A": 2.57, "interface_dipole_eV": -1.02, "alignment": "straddling (type I), with the lower conduction edge in GaSb and the higher valence edge in GaSb"}, "standard_errors": {}, "definitions": {"valence_offset_eV": "The film's valence edge less the substrate's.", "conduction_offset_eV": "The film's conduction edge less the substrate's.", "work_of_separation_J_per_m2": "The energy to part the interface into two relaxed slabs, with the film still strained.", "shortest_distance_across_A": "The shortest distance between an atom of the substrate and one of the film.", "interface_dipole_eV": "How far joining raises the film's levels against the substrate's, from where a common vacuum level puts them."}, "search": ["the learned potential PET-MAD, with D3's dispersion, relaxed 32 placings of 2 pairs of endings, and has a work of separation of 1.07 J/m² for this one", "GaSb(111)A is made neutral by a partly filled outer plane, and ends, before relaxing and in 4 cells of its face, in Ga₃, Sb₄ at 0.9 Å", "CaMg₂As₂ ends, before relaxing and in one cell of its face, in Mg, As at 0.8 Å, Ca at 2.6 Å"], "other_endings": ["in the same DFT with GaSb ending in Sb, Ga₄ at 2.6 Å, which ranks 0.62 J/m² behind: valence offset +0.02 eV, conduction offset +1.25 eV, dipole −0.71 eV and work of separation 0.53 J/m², with a bare ionisation energy of 4.63 eV for GaSb and Mg–Ga nearest across (its joined cell's furthest atom, of Sb, moved 2.44 Å; less sure, for next to no gap in the joined cell, a rearranged joined cell and a rearranged bare slab)"], "bonding": "shortest distance across 2.57 Å (As–Ga, the film's atom first); contacts within 1.17 times their covalent radii and 0.7 Å of both atoms' shortest: As–Ga 4.6 per nm² at 2.57–2.59 Å, Mg–Ga 3.1 per nm² at 3.06–3.07 Å, Mg–Sb 9.3 per nm² at 3.20–3.26 Å", "structure": {"cell_A": [[8.64, 0.0, 0.0], [-4.32, 7.483, 0.0], [0.0, 0.0, 57.6]], "symbols": "Ga Sb Sb Sb Sb Ga Ga Ga Ga Sb Sb Sb Sb Ga Ga Ga Ga Sb Sb Sb Sb Ga Ga Ga Ga Sb Sb Sb Sb Ga Ga Ga Ga Sb Sb Sb Sb Ga Ga Ga Ga Sb Sb Sb Sb Ga Ga Ga Ga Sb Sb Sb Sb Ga Ga Ga Mg As Ca As Mg Mg As Ca As Mg Mg As Ca As Mg Mg As Ca As Mg Mg As Ca As Mg Mg As Ca As Mg Mg As Ca As Mg Mg As Ca As Mg Mg As Ca As Mg Mg As Ca As Mg Mg As Ca As Mg Mg As Ca As Mg", "substrate_atoms": 56, "positions_from_the_learned_potential_A": [[6.5, 1.23, 6.69], [2.17, 6.34, 8.07], [4.43, 2.43, 8.07], [-2.15, 6.23, 7.81], [-0.08, 2.44, 8.07], [-4.19, 7.41, 8.99], [-2.15, 3.88, 8.99], [-0.11, 7.41, 8.99], [2.17, 3.74, 8.65], [-4.31, 7.48, 11.63], [-2.16, 3.75, 11.63], [-0.01, 7.48, 11.63], [2.16, 3.74, 11.46], [2.16, 1.25, 12.47], [-0.0, 4.99, 12.47], [6.48, 1.25, 12.47], [4.32, 4.99, 12.47], [2.16, 1.25, 15.11], [-0.0, 4.99, 15.11], [6.48, 1.25, 15.11], [4.32, 4.99, 15.11], [4.32, 2.49, 15.99], [2.16, 6.24, 15.99], [0.0, 2.49, 15.99], [-2.16, 6.24, 15.99], [4.32, 2.49, 18.64], [2.16, 6.24, 18.64], [0.0, 2.49, 18.64], [-2.16, 6.24, 18.64], [-2.16, 3.74, 19.52], [-0.0, 0.0, 19.52], [2.16, 3.74, 19.52], [4.32, 0.0, 19.52], [-2.16, 3.74, 22.17], [-0.0, 0.0, 22.17], [2.16, 3.74, 22.17], [4.32, 0.0, 22.17], [-0.0, 4.99, 23.05], [2.16, 1.25, 23.05], [4.32, 4.99, 23.05], [6.48, 1.25, 23.05], [-0.01, 4.99, 25.73], [2.15, 1.24, 25.68], [4.31, 5.0, 25.68], [6.48, 1.24, 25.68], [2.16, 6.24, 26.6], [4.31, 2.49, 26.49], [-2.18, 6.24, 26.6], [-0.01, 2.48, 26.6], [2.37, 6.37, 29.23], [4.31, 2.49, 29.11], [-2.41, 6.36, 29.23], [-0.01, 2.22, 29.23], [-2.08, 3.79, 29.88], [-0.02, 7.37, 29.88], [2.05, 3.79, 29.88], [-0.02, 7.47, 50.91], [6.46, 1.23, 50.28], [4.3, 2.48, 48.45], [-0.02, 7.46, 46.69], [6.46, 1.23, 45.87], [-0.02, 7.46, 43.97], [6.46, 1.23, 43.14], [4.3, 2.48, 41.36], [-0.02, 7.46, 39.58], [6.46, 1.23, 38.76], [-0.02, 7.46, 36.85], [6.45, 1.24, 36.03], [4.3, 2.48, 34.22], [4.3, 0.03, 32.44], [6.68, 1.11, 31.53], [4.3, 7.47, 50.91], [2.14, 1.23, 50.28], [-0.02, 2.48, 48.45], [4.3, 7.46, 46.69], [2.14, 1.23, 45.87], [4.3, 7.46, 43.97], [2.14, 1.23, 43.14], [-0.02, 2.48, 41.36], [4.3, 7.46, 39.58], [2.14, 1.23, 38.76], [4.3, 7.46, 36.85], [2.15, 1.24, 36.03], [-0.02, 2.45, 34.3], [4.3, 7.46, 32.79], [1.93, 1.11, 31.53], [2.14, 3.73, 50.91], [4.3, 4.97, 50.28], [2.14, 6.22, 48.45], [2.14, 3.72, 46.69], [4.3, 4.97, 45.87], [2.14, 3.72, 43.97], [4.3, 4.97, 43.14], [2.14, 6.22, 41.36], [2.14, 3.72, 39.58], [4.3, 4.97, 38.76], [2.14, 3.72, 36.85], [4.3, 4.96, 36.03], [2.17, 6.23, 34.3], [2.19, 3.7, 32.44], [4.3, 5.22, 31.52], [6.46, 3.73, 50.91], [-0.02, 4.97, 50.28], [-2.18, 6.22, 48.45], [6.46, 3.72, 46.69], [-0.02, 4.97, 45.87], [6.46, 3.72, 43.97], [-0.02, 4.97, 43.14], [-2.18, 6.22, 41.36], [6.46, 3.72, 39.58], [-0.02, 4.97, 38.76], [6.46, 3.72, 36.85], [-0.02, 4.97, 36.0], [-2.2, 6.23, 34.3], [6.42, 3.7, 32.44], [-0.02, 4.97, 31.84]], "relaxed_positions_A": [[6.5, 1.23, 6.69], [2.17, 6.34, 8.07], [4.43, 2.43, 8.07], [-2.15, 6.23, 7.81], [-0.08, 2.44, 8.07], [-4.19, 7.41, 8.99], [-2.15, 3.88, 8.99], [-0.11, 7.41, 8.99], [2.17, 3.74, 8.65], [-4.31, 7.48, 11.63], [-2.16, 3.75, 11.63], [-0.01, 7.48, 11.63], [2.16, 3.74, 11.46], [2.16, 1.25, 12.47], [0.0, 4.99, 12.47], [6.48, 1.25, 12.47], [4.32, 4.99, 12.47], [2.16, 1.25, 15.11], [0.0, 4.99, 15.11], [6.48, 1.25, 15.11], [4.32, 4.99, 15.11], [4.32, 2.49, 15.99], [2.16, 6.24, 15.99], [0.0, 2.49, 15.99], [-2.16, 6.24, 15.99], [4.32, 2.49, 18.64], [2.16, 6.24, 18.64], [0.0, 2.49, 18.64], [-2.16, 6.24, 18.64], [-2.16, 3.74, 19.52], [0.0, 0.0, 19.52], [2.16, 3.74, 19.52], [4.32, 0.0, 19.52], [-2.16, 3.74, 22.17], [0.0, 0.0, 22.17], [2.16, 3.74, 22.17], [4.32, 0.0, 22.17], [0.0, 4.99, 23.05], [2.16, 1.25, 23.05], [4.32, 4.99, 23.05], [6.48, 1.25, 23.05], [-0.02, 5.0, 25.72], [2.14, 1.24, 25.68], [4.31, 5.0, 25.68], [6.5, 1.23, 25.68], [2.15, 6.23, 26.6], [4.32, 2.49, 26.48], [-2.19, 6.25, 26.61], [-0.0, 2.5, 26.6], [2.35, 6.33, 29.24], [4.33, 2.47, 29.11], [-2.47, 6.4, 29.25], [0.01, 2.27, 29.24], [-2.09, 3.81, 29.9], [-0.04, 7.36, 29.9], [2.1, 3.77, 29.92], [-0.02, 7.48, 50.99], [6.46, 1.24, 50.36], [4.3, 2.49, 48.53], [-0.02, 7.47, 46.77], [6.46, 1.24, 45.95], [-0.02, 7.47, 44.05], [6.46, 1.24, 43.23], [4.3, 2.48, 41.44], [-0.02, 7.47, 39.66], [6.46, 1.24, 38.84], [-0.02, 7.47, 36.93], [6.45, 1.25, 36.11], [4.3, 2.48, 34.27], [4.3, 0.03, 32.48], [6.68, 1.11, 31.56], [4.3, 7.48, 50.99], [2.14, 1.24, 50.36], [-0.02, 2.49, 48.53], [4.3, 7.47, 46.77], [2.14, 1.24, 45.95], [4.3, 7.47, 44.05], [2.14, 1.24, 43.23], [-0.02, 2.48, 41.44], [4.3, 7.47, 39.66], [2.14, 1.24, 38.84], [4.3, 7.47, 36.93], [2.15, 1.25, 36.11], [-0.02, 2.46, 34.36], [4.29, 7.48, 32.86], [1.92, 1.11, 31.59], [2.14, 3.74, 50.99], [4.3, 4.98, 50.36], [2.14, 6.23, 48.53], [2.14, 3.73, 46.77], [4.3, 4.98, 45.95], [2.14, 3.73, 44.05], [4.3, 4.98, 43.23], [2.14, 6.23, 41.44], [2.14, 3.73, 39.66], [4.3, 4.98, 38.84], [2.14, 3.73, 36.93], [4.3, 4.96, 36.11], [2.16, 6.24, 34.36], [2.18, 3.71, 32.48], [4.3, 5.23, 31.59], [6.46, 3.74, 50.99], [-0.02, 4.98, 50.36], [-2.18, 6.23, 48.53], [6.46, 3.73, 46.77], [-0.02, 4.98, 45.95], [6.46, 3.73, 44.05], [-0.02, 4.98, 43.23], [-2.18, 6.23, 41.44], [6.46, 3.73, 39.66], [-0.02, 4.98, 38.84], [6.46, 3.73, 36.93], [-0.02, 4.98, 36.09], [-2.2, 6.24, 34.35], [6.42, 3.71, 32.48], [-0.02, 4.98, 31.83]], "largest_force_eV_per_A": 0.018}, "notes_on_the_results": {"warnings": ["The slab of GaSb carries a field, by which its levels are put 0.13 eV lower at the interface than in its middle. The values are less sure for that.", "Alone, the slab of GaSb has states deep in its gap, as a face that isn't fully reconstructed does. Its bare levels, the dipole and the work may therefore be far from a real surface's, and so may the line-up where the crystals hardly bond."]}, "run_times": ["structure search with the learned potential PET-MAD and D3 (116 atoms): 198 s on 16 vCPUs (AMD EPYC).", "r²SCAN+rVV10 potentials and edges of a bulk crystal in our DFT code, 2 runs (2 to 5 atoms): 4 to 8 s each on 16 vCPUs (AMD EPYC).", "HSE06 band edges of a bulk crystal in our DFT code, 2 runs (2 to 5 atoms): 8 s each on 16 vCPUs (AMD EPYC).", "r²SCAN+rVV10 relaxation of a slab in our DFT code, 5 runs (56 to 116 atoms): 20 to 378 s each on 16 vCPUs (AMD EPYC, Intel Xeon).", "r²SCAN+rVV10 single point of a slab in our DFT code, 5 runs (56 to 116 atoms): 53 to 302 s each on 16 vCPUs (AMD EPYC, Intel Xeon)."]}